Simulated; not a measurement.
{"material": "P2₁/c Co₂Al₉(101) on Fm-3m Rb₂Te(111)", "family": "metals on semiconductors and insulators", "design": {"substrate": "Rb2Te", "film": "Co2Al9", "fit": 1}, "method": "One abrupt interface between two stoichiometric slabs in vacuum, at 0 K, with the film strained to the substrate. Indices are on the axes of each space group's standard setting. Each crystal was relaxed beforehand in r²SCAN+rVV10 in VASP. The learned potential PET-MAD ranked its faces and endings, and with D3 chose the arrangement, and but for magnetic metals and some other magnets set the film's thinning and inner displacements and each slab's far face, which DFT holds as they are. r²SCAN+rVV10 in our DFT code (PAW, 480 eV, dipole correction) relaxed up to 6 Å on each side of the interface, and the same atoms of each slab alone, for up to three pairs of endings. The values are those of the pair with the highest work of separation less the cost of its two cuts, which is the potential's less what the bare slabs gain in DFT. Band edges are those of the unstrained bulk crystals in HSE06, plus any spin–orbit shift from r²SCAN in VASP, lined up by the atoms' potentials in each slab's middle, and followed to the interface along any field there.", "check_against_measurements": {"summary": "The barriers were compared with published measurements on 249 pairs, whatever face was measured and with a pair's two barriers related by its measured gap, and were 0.45 eV off for electrons and 0.53 for holes (root mean square), with the largest misses on wide gaps. Their differences between two substrates under one metal beat predicting none, though for electrons only narrowly without the gaps of over 5 eV, but those between two metals on one substrate didn't: they were 0.44 eV off against 0.38, though 70% of those measured at 0.2 eV or more had the right sign. The works were compared with those of 62 pairs, mostly from liquid drops on ceramics or glass and then raised by 28% (the median by which the solid metals' calculated surface energies exceed their liquids' measured surface tensions), and were 0.76 J/m² too high on average, most of all on nitrides, SiC and diamond, and their differences were worse than predicting none (1.04 against 0.54 J/m²). The dipole is unchecked. Where two metals' barriers were calculated to differ by 0.65 eV or more, the measured difference was typically a third of that, so a ranking of metals is the calculation's, and may not hold in real contacts. The 25 electron barriers that were calculated at 0.6 eV or less, with 1.5 eV or more for holes, were 0.5 eV too low on average. About a fifth of the library was added after this comparison: most of its magnets, ordered alloys and semimetals, every crystal of over 24 atoms, and those with Pr, Nd or a noble gas. Eleven electron barriers with those metals, seven of them Cr's, were then 0.77 eV off, or 0.43 without Cr on BN, which was 2.2 eV too low. Three more were stopped unfinished.", "properties": {"electron barrier": {"bar": "missed, with an error in a change of substrate of 0.63 eV, against a bar of 0.40 and 1.31 for predicting no change", "least_change_taken_as_resolved": "0.65 eV"}, "hole barrier": {"bar": "missed, with an error in a change of substrate of 0.80 eV, against a bar of 0.40 and 1.71 for predicting no change", "least_change_taken_as_resolved": "0.8 eV"}}, "failed": {"a barrier's change between two metals on one substrate": "an error of 0.44 eV, against a bar of 0.40 and 0.38 for predicting no change", "work of separation": "an error in a change of 1.04 J/m², against a bar of 0.45 and 0.54 for predicting no change"}}, "known_limit": "Against measurements of liquid metals on crystals with a gap, this method's works of separation did worse than predicting no change. They are those of ideal, clean faces, and can be many times the measured ones, above all on diamond, SiC and nitrides. Our DFT code often warns that a k-mesh, which is shifted off Γ, lacks the crystal's symmetry. For 107 bulk crystals with that warning, the HSE06 gaps were within 0.1 eV of VASP's. Its effect on the slabs is untested.", "warnings": ["Nothing tests how far the two crystals would react in time, or whether this interface could be grown. Other faces, endings or oxygen contents can give very different values."], "substrate": {"formula": "Rb2Te", "space_group": "Fm-3m", "lattice_lengths_A": [8.488, 8.488, 8.488], "face": "(111)", "cells_in_the_ending": 1, "outer_planes_before_relaxing": "Rb, Te at 1.2 Å, Rb at 2.5 Å", "on_the_relaxed_bare_face": "each element's outermost atom lies at a depth of 0.0 Å for Rb and 1.2 Å for Te", "hse06_gap_eV": 2.52, "r2scan_rvv10_gap_without_spin_orbit_coupling_eV": 2.21, "spin_orbit_coupling_included": true, "bare_ionisation_energy_eV": 3.51, "bare_electron_affinity_eV": 0.99}, "film": {"formula": "Co2Al9", "space_group": "P2_1/c", "lattice_lengths_A": [6.127, 6.216, 8.448], "face": "(101)", "cells_in_the_ending": 1, "outer_planes_before_relaxing": "Al, CoAl at 0.5 Å, Al₂ at 0.8 Å, Al₂ at 1.2 Å", "on_the_relaxed_bare_face": "each element's outermost atom lies at a depth of 0.0 Å for Al and 0.9 Å for Co", "note": "The lattice lengths are the unstrained crystal's, and the bare levels the strained film's.", "bare_work_function_eV": 4.22}, "fit": "1 cell of Co₂Al₉(101) on 2 of Rb₂Te(111), with [010] along [10-1], in 62.4 Å² and 79 atoms; the film is strained by −3.4% and −4.4% in the plane and +3.3% along its normal", "values": {"electron_barrier_eV": 0.33, "hole_barrier_eV": 2.19, "work_of_separation_J_per_m2": 0.64, "shortest_distance_across_A": 2.7, "interface_dipole_eV": 2.9}, "standard_errors": {}, "definitions": {"electron_barrier_eV": "The substrate's conduction edge less the Fermi level.", "hole_barrier_eV": "The Fermi level less the substrate's valence edge.", "work_of_separation_J_per_m2": "The energy to part the interface into two relaxed slabs, with the film still strained.", "shortest_distance_across_A": "The shortest distance between an atom of the substrate and one of the film.", "interface_dipole_eV": "How far joining raises the film's levels against the substrate's, from where a common vacuum level puts them."}, "search": ["the learned potential PET-MAD, with D3's dispersion, relaxed 48 placings of 3 pairs of endings, and has a work of separation of 0.73 J/m² for this one", "Rb₂Te ends, before relaxing and in one cell of its face, in Rb, Te at 1.2 Å, Rb at 2.5 Å", "Co₂Al₉ ends, before relaxing and in one cell of its face, in Al, CoAl at 0.5 Å, Al₂ at 0.8 Å, Al₂ at 1.2 Å"], "other_endings": ["in the same DFT with Co₂Al₉ ending in Co, Al at 0.5 Å, CoAl at 1.0 Å, Al₂ at 1.3 Å, which ranks 0.04 J/m² behind: electron barrier 0.41 eV, hole barrier 2.11 eV, dipole +2.74 eV and work of separation 0.74 J/m², with a bare work function of 4.14 eV for Co₂Al₉ and Co–Te nearest across (its joined cell's furthest atom, of Rb, moved 0.65 Å)", "in the same DFT with Co₂Al₉ ending in CoAl, Al₂ at 0.4 Å, Al₂ at 0.7 Å, Al₂ at 1.1 Å, which ranks 0.17 J/m² behind: electron barrier 0.23 eV, hole barrier 2.29 eV, dipole +2.88 eV and work of separation 0.48 J/m², with a bare work function of 4.11 eV for Co₂Al₉ and Co–Te nearest across (its joined cell's furthest atom, of Rb, moved 1.02 Å; less sure, for charge in r²SCAN's own bands)"], "bonding": "shortest distance across 2.70 Å (Al–Te, the film's atom first); contacts within 1.17 times their covalent radii and 0.7 Å of both atoms' shortest: Al–Te 3.2 per nm² at 2.70–3.00 Å, Co–Rb 1.6 per nm² at 3.25 Å, Al–Rb 9.6 per nm² at 3.37–3.72 Å", "structure": {"cell_A": [[6.002, 0.0, 0.0], [0.0, 10.396, 0.0], [0.0, 0.0, 44.8]], "symbols": "Rb Te Rb Rb Te Rb Rb Te Rb Rb Te Rb Rb Te Rb Rb Te Rb Rb Te Rb Rb Te Rb Co Al Al Al Al Al Al Al Al Co Al Co Al Al Al Al Al Al Al Al Co Al Co Al Al Al Al Al Al Al Al Co Al Co Al Al Al Al Al Al Al Al Co Al Co Al Al Al Al Al Al Al Al Co Al", "substrate_atoms": 24, "positions_from_the_learned_potential_A": [[6.0, 3.47, 7.28], [6.0, 0.0, 8.46], [3.01, 1.74, 9.73], [0.0, 0.0, 12.16], [3.0, 1.73, 13.39], [0.0, 3.47, 14.61], [3.0, 1.73, 17.06], [0.0, 3.47, 18.29], [0.0, 0.0, 19.51], [5.97, 3.49, 21.93], [0.15, 0.01, 22.99], [3.35, 1.73, 24.16], [3.0, 8.67, 7.28], [3.0, 5.2, 8.46], [0.0, 6.94, 9.73], [3.0, 5.2, 12.16], [0.0, 6.93, 13.39], [3.0, 8.66, 14.61], [0.0, 6.93, 17.06], [3.0, 8.66, 18.29], [3.0, 5.2, 19.51], [3.06, 8.58, 22.07], [2.86, 5.11, 23.31], [5.86, 6.86, 24.16], [4.75, 8.94, 37.52], [5.37, 0.98, 37.46], [0.99, 9.39, 37.22], [4.48, 4.82, 37.06], [3.14, 2.57, 36.74], [5.96, 7.01, 36.92], [2.02, 5.24, 36.41], [3.31, 10.34, 36.36], [2.97, 7.65, 36.69], [1.36, 1.06, 36.1], [0.46, 3.12, 36.15], [0.01, 5.21, 35.26], [4.98, 8.76, 35.14], [3.96, 6.2, 34.67], [5.51, 1.11, 34.64], [1.41, 9.66, 34.42], [4.42, 3.62, 34.36], [2.35, 1.93, 34.12], [1.03, 7.1, 34.27], [1.84, 4.52, 33.79], [3.09, 8.09, 33.71], [3.73, 10.21, 33.25], [4.42, 1.89, 32.7], [5.61, 5.41, 32.69], [0.5, 2.84, 32.29], [5.06, 8.07, 32.35], [3.05, 6.33, 32.05], [0.05, 0.29, 31.98], [2.04, 8.96, 31.68], [3.52, 3.79, 31.67], [2.58, 1.25, 31.33], [1.43, 4.74, 31.3], [0.73, 6.81, 30.75], [0.06, 8.93, 30.32], [4.87, 2.09, 30.2], [3.98, 9.91, 29.89], [5.4, 4.7, 29.83], [1.43, 3.01, 29.62], [4.41, 7.33, 29.57], [2.49, 5.53, 29.3], [0.96, 0.44, 29.31], [1.92, 8.28, 28.93], [3.05, 1.39, 28.8], [3.61, 3.45, 28.0], [4.37, 5.54, 27.84], [5.64, 9.09, 27.75], [0.44, 6.56, 27.54], [5.08, 1.31, 27.49], [2.99, 10.03, 27.17], [0.08, 4.05, 27.13], [1.59, 1.97, 27.01], [3.62, 7.48, 26.92], [2.48, 5.23, 26.21], [1.53, 8.33, 26.53], [0.67, 10.33, 25.64]], "relaxed_positions_A": [[6.0, 3.47, 7.28], [6.0, 0.0, 8.46], [3.01, 1.74, 9.73], [0.0, 0.0, 12.16], [3.0, 1.73, 13.39], [0.0, 3.47, 14.61], [3.0, 1.73, 17.06], [0.0, 3.47, 18.29], [0.0, 0.0, 19.51], [5.98, 3.51, 21.98], [0.14, 0.03, 22.94], [3.41, 1.85, 24.23], [3.0, 8.67, 7.28], [3.0, 5.2, 8.46], [0.0, 6.94, 9.73], [3.0, 5.2, 12.16], [0.0, 6.93, 13.39], [3.0, 8.66, 14.61], [0.0, 6.93, 17.06], [3.0, 8.66, 18.29], [3.0, 5.2, 19.51], [3.06, 8.61, 22.15], [2.86, 5.17, 23.24], [5.83, 6.88, 24.16], [4.74, 8.94, 37.57], [5.36, 0.98, 37.5], [0.98, 9.39, 37.26], [4.47, 4.81, 37.1], [3.13, 2.56, 36.78], [5.95, 7.0, 36.96], [2.02, 5.23, 36.46], [3.3, 10.34, 36.4], [2.96, 7.65, 36.73], [1.35, 1.05, 36.15], [0.45, 3.12, 36.19], [0.0, 5.21, 35.31], [4.97, 8.76, 35.18], [3.95, 6.2, 34.71], [5.51, 1.11, 34.68], [1.4, 9.66, 34.47], [4.42, 3.62, 34.41], [2.35, 1.93, 34.16], [1.02, 7.1, 34.32], [1.83, 4.52, 33.83], [3.08, 8.09, 33.75], [3.73, 10.2, 33.3], [4.41, 1.89, 32.74], [5.6, 5.41, 32.73], [0.5, 2.84, 32.34], [5.05, 8.07, 32.4], [3.04, 6.33, 32.1], [0.04, 0.29, 32.02], [2.03, 8.95, 31.72], [3.51, 3.79, 31.71], [2.59, 1.23, 31.35], [1.42, 4.73, 31.34], [0.74, 6.8, 30.78], [0.05, 8.92, 30.36], [4.85, 2.1, 30.21], [3.97, 9.9, 29.87], [5.38, 4.7, 29.87], [1.45, 3.01, 29.66], [4.42, 7.31, 29.57], [2.44, 5.5, 29.27], [0.95, 0.43, 29.33], [1.93, 8.24, 28.95], [3.04, 1.39, 28.77], [3.55, 3.45, 27.91], [4.38, 5.53, 27.86], [5.72, 9.1, 27.76], [0.43, 6.55, 27.58], [5.06, 1.28, 27.51], [2.97, 10.01, 27.15], [0.13, 4.05, 27.22], [1.5, 1.91, 27.01], [3.72, 7.53, 26.95], [2.48, 5.38, 26.2], [1.58, 8.27, 26.52], [0.7, 10.25, 25.58]], "largest_force_eV_per_A": 0.037}, "run_times": ["structure search with the learned potential PET-MAD and D3 (79 atoms): 297 s on 16 vCPUs (AMD EPYC).", "r²SCAN+rVV10 potentials and edges of a bulk crystal in our DFT code (3 atoms): 4 s on 16 vCPUs (AMD EPYC).", "HSE06 band edges of a bulk crystal in our DFT code (3 atoms): 5 s on 16 vCPUs (AMD EPYC).", "r²SCAN+rVV10 relaxation of a slab in our DFT code, 7 runs (24 to 79 atoms): 19 to 387 s each on 16 vCPUs (AMD EPYC, Intel Xeon).", "r²SCAN+rVV10 single point of a slab in our DFT code, 7 runs (24 to 79 atoms): 28 to 220 s each on 16 vCPUs (AMD EPYC, Intel Xeon)."]}